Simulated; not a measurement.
{"reaction": "NiH(tmeda)Cl + BH3 → NiH2(tmeda) + BH2Cl", "what": "Exchange of ligands in the gas: Cl on Ni changes places with H on the B of BH3.", "abbreviations": {"tmeda": "tetramethylethylenediamine, C6H16N2"}, "about": "One reaction of two uncharged molecules in the gas. The first is a precursor for atomic layer or chemical vapour deposition, a fragment of one or the product of its earlier exchanges, and the other a co-reactant, etchant, by-product or radical that it may meet. Such reactions run where doses overlap, and are only analogues of those on a surface. The reaction was listed by rule, so the same pair may react faster in another way, and its molecules may never have been made. Each is taken as a monomer, though some, such as BH3 and many of Al's, dimerise. Formulas show which atoms are joined, and no multiple bonds.", "method": {"program": "PySCF 2.15.1, in Gaussian basis sets with density fitting. Elements beyond Kr have scalar-relativistic core potentials, and lighter ones no relativity.", "search": "The learned potential OrbMol-v2 searched each molecule's shapes, conformers and spins. It sought the path from random guesses with the bonds half made, and by drawing the free molecules together, and followed each saddle down on both sides. Isomers of one complex are taken to interconvert freely.", "structures": "The lowest few forms of each molecule and the lowest path's saddles were relaxed in ωB97X-D3(BJ), in def2-TZVP with def2-SVP on C and H. So were that path's intermediates, and the reactants' complex and the deepest one where the potential binds them by over 34 kJ/mol, in one whole spin. That functional also gave the harmonic vibrations (by finite differences), the dipoles, the Mayer bond orders and the Hirshfeld charges, whose free atoms are spherical, spin-restricted Hartree–Fock ones. A structure that is marked as repeated is ωB97X-V's instead, as are its vibrations.", "energies": "Single points on those structures in def2-TZVPD, with no counterpoise correction. ωB97M-V is the main method, and each molecule has the spin that is lowest in it. Open shells are unrestricted, and so is a singlet saddle, pair's complex or molecule with a partly filled d shell, where ωB97X-D3(BJ) finds that lower. Those states were tested for stability only in that functional, from which the others start. The d⁰ molecules of Cr, Ru and Os were tested too, unless a doubt says otherwise, but are taken as open shells only where all four functionals prefer that by 8 kJ/mol or more, since exact exchange favours it. Other singlet molecules are restricted and untested. r²SCAN has no exact exchange, and usually puts barriers too low. Spin–orbit coupling is left out, but for the levels of free O, OH and halogen atoms, which are from separate first-order PBE0 runs in our DFT code.", "thermal_terms": "Ideal gases at 1 bar, of rigid rotors with unscaled harmonic vibrations, each in one conformer. The entropy of modes under about 100 cm⁻¹ is damped by Grimme's formula. All the methods share these terms.", "rates": "Transition-state theory from the free reactants over each saddle, with Eckart's tunnelling. That is in series with their meeting, as hard spheres 5 Å across, and with the products' parting, by detailed balance with such a meeting (or for a single product, with its falling apart at kT/h). They're forward rates, in the limit of high pressure, with any complex in a steady state. An error of 10 kJ/mol changes one eightfold at 300 °C. The shared entropies' error can be tenfold too, and isn't in the spread."}, "known_errors": ["Against measurements on small molecules, ωB97M-V missed three of our five marks. Its reaction enthalpies are off by 7 kJ/mol on average (8%) in 27 cases with no transition metal, which passed, and by 20 (24%) in 14 with one, which missed. Its 16 rates of abstraction are off threefold on average, which passed. Its 12 other rates are off twentyfold, and their changes between like cases by 106%, which missed. The worst are its only two of transition metals: Ti(NMe2)4 with NH3 is ten million times too slow, for no known reason, and Fe(CO)4 with H2, which changes spin, 20,000 times too fast. Its 20 activation energies are off by 7 kJ/mol (42%), which missed. In that order CCSD(T), which lacks that Ti case, is off by 6%, 16%, elevenfold, eightfold and 21%. Four more cases have no calculated rate. Nearly all the rates are of silanes and germanes, and none is of Mo, W, Ru, Rh or Ir, nor of an exchange between centres, a silylation, an addition to an oxo or a transfer of O.", "In 47 random cases with a rate, most of them small, a separate search from other random starts gave one over ten times higher in 1 (2%), by 300,000 times, and over ten times lower in 2.", "DFT refines only the potential's lowest saddle for a stage, unless that fails. "], "molecules": {"NiH(tmeda)Cl": {"spin": "triplet", "other_spins_over_it_kJ_mol": {"singlet": {"ωB97M-V": 5.5, "PW6B95-D3(BJ)": 1.2, "PBE0-D3(BJ)": 8.5, "r²SCAN-D4": -13.3}}, "reacting_bonds": ["Ni–Cl 2.23 Å, order 0.76"], "charges_e": ["Ni +0.18"], "dipole_D": 7.26, "symmetry_number": 1}, "BH3": {"spin": "singlet", "reacting_bonds": ["B–H 1.20 Å, order 0.98"], "charges_e": ["B +0.18"], "dipole_D": 0.0, "symmetry_number": 6}, "NiH2(tmeda)": {"spin": "singlet", "reacting_bonds": ["Ni–H 1.46 Å, order 0.97"], "charges_e": ["Ni -0.15"], "dipole_D": 6.79, "symmetry_number": 2}, "BH2Cl": {"spin": "singlet", "reacting_bonds": ["B–Cl 1.74 Å, order 1.32"], "charges_e": ["B +0.17"], "dipole_D": 0.64, "symmetry_number": 2}}, "reaction_enthalpy_at_298_K_kJ_mol": {"ωB97M-V": 49.2, "PW6B95-D3(BJ)": 47.6, "PBE0-D3(BJ)": 50.0, "r²SCAN-D4": 21.4, "range": "28.6 kJ/mol, 68% of their mean size", "signs": "agree"}, "of_which_zero_point_kJ_mol": 4.4, "reaction_entropy_at_298_K_J_mol_K": -5.8, "ωB97M-V_reaction_free_energy_at_1_bar_kJ_mol": {"100 °C": 51.1, "200 °C": 51.4, "300 °C": 51.8, "400 °C": 52.2}, "paths": [{"whole_spin": "singlet", "tries": 80, "path": "The lowest found. A lower one may exist.", "stages": [{"saddle_between": "the reactants' complex and the products' complex, by descents in DFT", "imaginary_mode_cm-1": "300i", "enthalpy_over_the_free_reactants_at_298_K_kJ_mol": {"ωB97M-V": 14.2, "PW6B95-D3(BJ)": 9.4, "PBE0-D3(BJ)": 8.9, "r²SCAN-D4": -25.4, "range": "39.6 kJ/mol, 274% of their mean size", "signs": "differ"}, "of_which_zero_point_kJ_mol": 10.8, "entropy_at_298_K_J_mol_K": -163.9, "parting": ["Ni–Cl 2.25 Å, order 0.66", "B–H 1.29 Å, order 0.58"], "forming": ["Ni–H 1.52 Å, order 0.42", "B–Cl 2.93 Å, order 0.15"], "other_bonds_between_the_two": ["Ni–B 2.00 Å, order 0.51"], "charge_on_the_first_reactants_atoms_e": -0.03, "structure_Å": "Ni 0.00 0.00 0.00; C 0.38 2.80 -0.80; H -0.33 3.10 -0.02; H -0.19 2.56 -1.70; H 1.06 3.65 -1.01; N 1.15 1.63 -0.33; C 1.84 2.01 0.92; H 1.09 2.27 1.68; H 2.42 1.15 1.29; H 2.50 2.87 0.75; C 2.16 1.23 -1.34; H 2.80 0.47 -0.86; H 2.79 2.09 -1.60; C 1.52 0.64 -2.59; H 0.85 1.38 -3.05; H 2.32 0.44 -3.34; N 0.76 -0.57 -2.29; C -0.38 -0.74 -3.18; H -0.96 -1.63 -2.86; H -0.08 -0.88 -4.24; H -1.05 0.13 -3.11; C 1.60 -1.76 -2.28; H 1.98 -1.99 -3.30; H 1.02 -2.62 -1.91; H 2.44 -1.62 -1.59; Cl 1.54 -1.27 1.04; H -1.20 0.70 -0.45; B -1.34 -0.83 1.24; H -2.20 -1.63 1.47; H -1.06 0.00 2.05; H -0.96 -1.18 0.06"}]}, {"whole_spin": "triplet", "tries": 88, "path": "The lowest found. A lower one may exist.", "stages": [{"saddle_between": "the reactants' complex and an intermediate with both the old and the new bonds, by descents in DFT", "imaginary_mode_cm-1": "144i", "enthalpy_over_the_free_reactants_at_298_K_kJ_mol": {"ωB97M-V": -5.5, "PW6B95-D3(BJ)": -6.3, "PBE0-D3(BJ)": -5.9, "r²SCAN-D4": -4.6, "range": "1.7 kJ/mol, of values near zero", "signs": "agree"}, "of_which_zero_point_kJ_mol": 2.7, "entropy_at_298_K_J_mol_K": -112.8, "parting": ["Ni–Cl 2.25 Å, order 0.74", "B–H 1.19 Å, order 0.96"], "forming": ["Ni–H 2.56 Å, order 0.00", "B–Cl 4.08 Å, order 0.03"], "charge_on_the_first_reactants_atoms_e": 0.01, "spin_on_them": 1.98}, {"no_barrier": "On the potential the free products can fall together into an intermediate with both the old and the new bonds with no barrier. ωB97X-D3(BJ) single points at 23 places on that approach, from +66 to -156 kJ/mol over those molecules in their lowest spins, show none over 4 kJ/mol, though one between two of them wouldn't show, and that functional and basis tend to bind more than ωB97M-V does."}], "lowest_complexes_found": [{"what": "an intermediate with both the old and the new bonds", "enthalpy_over_the_free_reactants_at_298_K_kJ_mol": {"ωB97M-V": -87.9, "PW6B95-D3(BJ)": -98.8, "PBE0-D3(BJ)": -101.6, "r²SCAN-D4": -101.4, "range": "13.7 kJ/mol, 14% of their mean size", "signs": "agree"}, "entropy_at_298_K_J_mol_K": -156.7, "parting": ["Ni–Cl 2.38 Å, order 0.42", "B–H 1.25 Å, order 0.73"], "forming": ["Ni–H 1.83 Å, order 0.23", "B–Cl 1.98 Å, order 0.72"], "other_bonds_between_the_two": ["Ni–B 2.52 Å, order 0.13"], "charge_on_the_first_reactants_atoms_e": 0.3, "spin_on_them": 1.92}]}], "rates": {"whole_spin": "triplet", "°C": [100, 200, 300, 400], "log10_rate_constant_cm3_per_molecule_and_s": {"ωB97M-V": [-16.6, -15.1, -14.1, -13.4], "PW6B95-D3(BJ)": [-16.4, -14.9, -13.9, -13.3], "PBE0-D3(BJ)": [-16.7, -15.2, -14.1, -13.4], "r²SCAN-D4": [-12.8, -12.2, -12.1, -12.0], "range": [3.9, 3.0, 2.0, 1.4]}, "ωB97M-V_log10_chance_per_collision": [-7.4, -5.9, -5.0, -4.3], "ωB97M-V_limited_at_300_°C_by": "the products' parting, so this is only a ceiling, and the need to line up can make the real rate far lower", "ωB97M-V_tunnelling_factor_at_the_highest_saddle": [1.0, 1.0, 1.0, 1.0]}, "doubts": ["Some of these results are doubtful; see the notes after them."], "notes_on_the_results": {"doubts": ["NiH(tmeda)Cl is lower as a singlet in r²SCAN-D4 (13 kJ/mol), but every method's values are for the triplet.", "The rate is the triplet path's, which the products in their lowest spins can reach only by a change of spin. That crossing wasn't calculated, and can make it far slower, unless they can first form in that spin at little cost.", "Its highest saddle lies below the free reactants in electronic energy, where transition-state theory overstates the rate.", "At 100 °C and 1 bar a complex's free energy in ωB97M-V is 127 kJ/mol under both the free reactants' and the products'. So once collisions have cooled it the pair can be held there, and the products may come far more slowly than this rate, which counts only free reactants."]}, "run_times": ["search over shapes, conformers and spins, with the learned potential OrbMol-v2, 2 runs (27 atoms): 116 to 168 s each on 16 vCPUs (AMD EPYC).", "ωB97X-D3(BJ) relaxations and vibrations, and single points in four functionals, in PySCF (27 atoms): 5,144 s on 16 vCPUs (AMD EPYC).", "search over shapes, conformers and spins, with the learned potential OrbMol-v2, 2 runs (4 atoms): 12 to 13 s each on 4 vCPUs (AMD EPYC).", "ωB97X-D3(BJ) relaxations and vibrations, and single points in four functionals, in PySCF, 2 runs (4 atoms): 14 to 18 s each on 4 vCPUs (AMD EPYC).", "ωB97X-D3(BJ) relaxations and vibrations, and single points in four functionals, in PySCF (27 atoms): 5,096 s on 8 vCPUs (AMD EPYC).", "search for a reaction's path, with the learned potential OrbMol-v2, 2 runs (31 atoms): 756 to 1,379 s each on 16 vCPUs (AMD EPYC, Intel Xeon).", "ωB97X-D3(BJ) single points along a path, and a saddle search from its top, in PySCF, 2 runs (31 atoms): 19,639 to 24,393 s each on 16 vCPUs (AMD EPYC, Intel Xeon).", "ωB97X-D3(BJ) single points along a path, in PySCF (31 atoms): 2,994 s on 16 vCPUs (AMD EPYC).", "ωB97X-D3(BJ) relaxation of a complex, its vibrations, and single points in four functionals, in PySCF, 2 runs (31 atoms): 7,646 to 7,788 s each on 16 vCPUs (AMD EPYC, Intel Xeon).", "ωB97X-V relaxation of a complex, its vibrations, and single points in four functionals, in PySCF (31 atoms): 11,827 s on 32 vCPUs (AMD EPYC)."]}